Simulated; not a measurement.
{"property": "ideal shear strength", "host": "BaF2", "host_structure": "fluorite-type", "load": "shear on (0 0 1) along [1 0 0]", "series": ["Ideal strengths of fluorite-type BaF2", "The ideal strength of fluorite-type crystals in shear on (0 0 1) along [1 0 0]"], "definition": "The crystal's (0 0 1) planes, whose normal is z, are sheared evenly towards [1 0 0], which is x, with its atoms and the other five stresses relaxed. The ideal strength is the first peak of the true stress against the engineering strain, along a path that keeps the cell's periodicity and the symmetry that the load leaves. It is an upper bound for a crystal with no defects, and real ones usually fail far below it.", "method": "r²SCAN, PBEsol and RPBE each relaxed the crystal and followed its own path, in VASP 6.6.1 (a patched build), in a cell of 3 atoms with 512 k-points and Gaussian smearing of 0.07 eV. All values are from plane waves to 600 eV and the PAW datasets Ba_sv_GW and F_GW_new. Stresses were corrected for the basis's Pulay stress. An optimiser of ours relaxed whatever the load's symmetry leaves free, until what was left should change the stress by about 1% or 0.02 GPa, though a point, even the peak, can be some 6% high where the crystal is about to give way. The highest point was then nudged, within that symmetry, and relaxed again more tightly. A fall of under 2% or 0.03 GPa isn't counted as a peak. The peak is the highest calculated point, so its strain can be off by half a step, and its stress can be about 2% low. HSE06 is a single point at r²SCAN's peak, on 125 k-points. Its stress is the slope of its energy along that path, with r²SCAN's change to the finer mesh added, so it only estimates its own peak. The runs had no spin. r²SCAN's path was tested near its highest stress, and further back if it was unstable there. The test took the phonons by finite displacements (Phonopy), at the 8 wavevectors of a supercell of 24 atoms with 16 k-points, and long waves in every direction from the elastic constants under that stress. It misses instabilities at other wavevectors, and any that has healed by that strain. Wavevectors are in the conventional cell's reciprocal vectors. A long wave's stiffness isn't given where a phonon at Γ is imaginary. Gaps are those on the k-mesh. There is no spin–orbit coupling, zero-point motion or temperature.", "known_errors": "On the cases calculated so far, the main method missed its check against published measurements, most of them taken from abstracts or at second hand: a crystal's lowest limit in shear differed from the stress at an indenter's first pop-in by 38% (1.9 GPa) at the median of 22 crystals, and was the higher in 12, and the order was right in 83% of the pairs whose measurements differ by over 30%. In a sample of cases, a finer k-mesh with less smearing moved most peaks by under 1%, but several metals' by up to 7%. Where a curve pauses, the mesh can also decide whether that pause counts as the first peak, and so change the value severalfold. Single points in a second code, our DFT code, on the same structures gave most peak stresses within 2%, and all over 1 GPa within 6%. Where PBEsol's peak was estimated in the same way as HSE06's, as a test, it missed that functional's own by 1% at the median, but by over 10% in a few cases.", "peak_stress_GPa": {"r2SCAN": 7.91, "PBEsol": 7.79, "RPBE": 5.1, "HSE06": 8.32}, "agreement": "The methods span 3.22 GPa, or 44% of their mean size.", "strain_at_the_peak_percent": {"r2SCAN": 38.5, "PBEsol": 38.5, "RPBE": 38.5}, "how_the_path_ends": {"r2SCAN, PBEsol and RPBE": "The stress passes through a smooth peak."}, "earlier_instability": "In r²SCAN the path becomes unstable at about 29.3% strain and 7.05 GPa, which is 89% of its highest stress, by a soft phonon at q = (0, 0, 1). Beyond that the crystal would leave this path. It may fail there, or turn into a less symmetric form that carries more, which wasn't followed.", "peak_stress_over_modulus_under_this_load_r2SCAN": 0.3, "unstrained_crystal": {"space_group": "Fm-3m (225)", "conventional_cell_to_which_the_indices_refer": {"r2SCAN": {"a_ang": 6.194}, "PBEsol": {"a_ang": 6.139}, "RPBE": {"a_ang": 6.359}}, "modulus_under_this_load_from_the_elastic_constants_r2SCAN_GPa": 26.4, "the_same_from_a_parabola_through_the_path's_first_three_points_r2SCAN_GPa": 26.0, "structure_r2SCAN": {"cell_ang": [[0.0, 3.097, 3.097], [3.097, 0.0, 3.097], [3.097, 3.097, 0.0]], "atoms_ang": ["Ba 0.000 0.000 0.000", "F 1.549 1.549 1.549", "F 4.646 4.646 4.646"]}}, "path_r2SCAN": {"columns": ["strain_percent", "stress_GPa", "energy_meV_per_atom", "volume_change_percent", "strain_along_z_percent", "the_F–F_bond_that_stretches_most_ang", "gap_eV"], "rows": ["0.0 | 0.0 | 0.0 | 0.0 | 0.0 | 3.097 | 7.41", "1.4 | 0.36 | 0.3 | 0.0 | 0.0 | 3.116 | 7.4", "3.5 | 0.91 | 2.0 | 0.0 | 0.0 | 3.145 | 7.4", "7.0 | 1.82 | 7.9 | 0.1 | 0.1 | 3.195 | 7.38", "10.5 | 2.74 | 17.9 | 0.1 | 0.2 | 3.246 | 7.37", "14.0 | 3.65 | 31.9 | 0.1 | 0.4 | 3.297 | 7.3", "17.5 | 4.54 | 50.0 | 0.2 | 0.7 | 3.348 | 7.23", "21.0 | 5.39 | 72.2 | 0.3 | 1.2 | 3.397 | 7.15", "24.5 | 6.18 | 98.6 | 0.4 | 2.0 | 3.442 | 7.06", "28.0 | 6.86 | 129.1 | 0.4 | 3.0 | 3.484 | 6.98", "31.5 | 7.39 | 163.1 | 0.3 | 4.1 | 3.522 | 6.89", "35.0 | 7.74 | 199.8 | 0.1 | 5.3 | 3.558 | 6.81", "38.5 | 7.91 | 238.2 | -0.4 | 6.4 | 3.598 | 6.74", "42.0 | 7.87 | 277.3 | -1.1 | 7.5 | 3.633 | 6.6", "45.5 | 7.63 | 315.9 | -2.0 | 8.3 | 3.677 | 6.44"]}, "tests_of_stability_r2SCAN": {"columns": ["strain_percent", "lowest_phonon", "stiffness_of_the_softest_long_wave_GPa"], "rows": ["21.0 | 1.46 THz at q = (0.5, 0.5, -0.5) | 13.2", "28.0 | 0.72 THz at q = (0, 0, 1) | 6.2", "31.5 | 0.95i THz at q = (0, 0, 1) | 1.4", "35.0 | 1.53i THz at q = (0, 0, 1) | –"]}, "path_PBEsol_strain_percent_and_stress_GPa": "0.0 0.0; 1.4 0.37; 3.5 0.91; 7.0 1.81; 10.5 2.73; 14.0 3.62; 17.5 4.5; 21.0 5.33; 24.5 6.12; 28.0 6.76; 31.5 7.28; 35.0 7.64; 38.5 7.79; 42.0 7.79; 45.5 7.59", "path_RPBE_strain_percent_and_stress_GPa": "0.0 0.0; 1.4 0.28; 3.5 0.68; 7.0 1.35; 10.5 2.02; 14.0 2.66; 17.5 3.26; 21.0 3.81; 24.5 4.29; 28.0 4.66; 31.5 4.93; 35.0 5.07; 38.5 5.1; 42.0 5.0; 45.5 4.82", "at_the_highest_stress_r2SCAN": {"space_group": "C2/m (12)", "stresses_xx_yy_zz_yz_xz_xy_GPa_tension_positive": [0.0, 0.0, 0.0, 0.0, 7.91, 0.0], "bonds_in_the_cell_with_their_lengths_unstrained_and_here_ang": ["1 F–F: 3.10 to 3.60", "2 F–F: 3.10 to 3.53", "4 Ba–F: 2.68 to 2.94", "4 Ba–F: 2.68 to 2.57", "2 F–F: 3.10 to 2.84", "1 F–F: 3.10 to 2.79"], "structure": {"cell_ang": [[1.192, 3.195, 3.295], [4.002, 0.0, 3.295], [2.809, 3.195, 0.0]], "atoms_ang": ["Ba 0.000 0.000 0.000", "F 2.001 1.396 1.648", "F 6.003 4.994 4.943"]}}, "gaps_there_on_HSE06's_mesh_eV": {"HSE06": 8.07, "r2SCAN": 6.77}, "run_times": ["r²SCAN relaxation of the crystal, in VASP (3 atoms): 126 s on 16 vCPUs (AMD EPYC).", "r²SCAN relaxations along the path, in VASP (3 atoms): 663 s on 16 vCPUs (Intel Xeon).", "HSE06 single point at the peak, in VASP (3 atoms): 339 s on 32 vCPUs (Intel Xeon).", "r²SCAN single point at the peak, in VASP (3 atoms): 29 s on 16 vCPUs (AMD EPYC).", "r²SCAN phonons and stiffness of the unstrained crystal, in VASP (24 atoms): 482 s on 32 vCPUs (AMD EPYC).", "r²SCAN phonons and stiffness of the strained crystal, in VASP, 4 runs (24 atoms): 696 to 843 s each on 32 vCPUs (AMD EPYC, Intel Xeon).", "PBEsol relaxation of the crystal, in VASP (3 atoms): 22 s on 16 vCPUs (Intel Xeon).", "PBEsol relaxations along the path, in VASP (3 atoms): 344 s on 16 vCPUs (AMD EPYC).", "RPBE relaxation of the crystal, in VASP (3 atoms): 27 s on 16 vCPUs (AMD EPYC).", "RPBE relaxations along the path, in VASP (3 atoms): 373 s on 16 vCPUs (Intel Xeon)."]}